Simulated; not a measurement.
{"series": "The Σ7 (41-50) twin boundary in WC type crystals", "what_changes": "the crystal", "about": "These values are gathered from the members' own records, and the series may have further members that aren't given here. A pair of members is compared in the methods that have both. The methods disagree on it if two put it in opposite orders, each by more than any stated margin, and it's otherwise too close to tell if one is within that margin. Signs are counted likewise. A percentage is null where the mean size is within the margin. Agreement between methods doesn't show that they're right.", "quantities": [{"quantity": "the boundary's energy, in J/m²", "methods_and_checks": [{"for": ["MoP", "TaN"], "about": "DFT at 0 K in the DFT code, on the lowest form that a search with potentials found, but for any that was set aside. r²SCAN relaxed it, and PBEsol and RPBE are single points, scaled to their own bulk volumes. The boundary has the crystal's own composition. The parted faces keep the boundary's repeat, or a small multiple of it, with no larger reconstruction, and may keep part of the boundary. A larger repeat or a further search may find a weaker cut. Our energies of conducting compounds' boundaries have no lab check, as we found no usable measurement."}, {"for": ["WC"], "about": "DFT at 0 K in the DFT code, on the lowest form that a search with potentials found, but for any that was set aside. r²SCAN relaxed it, and PBEsol and RPBE are single points, scaled to their own bulk volumes. The boundary has the crystal's own composition. The parted faces keep the boundary's repeat, with no larger reconstruction, and may keep part of the boundary. A larger repeat or a further search may find a weaker cut. Our energies of conducting compounds' boundaries have no lab check, as we found no usable measurement."}], "members": [{"member": "MoP", "r²SCAN": 1.195, "PBEsol": 1.16, "RPBE": 1.047}, {"member": "TaN", "note": "Few or none of the search's random starts led straight to this form, so a lower one may well exist.", "r²SCAN": 2.316, "PBEsol": 2.301, "RPBE": 1.953}, {"member": "WC", "r²SCAN": 3.262, "PBEsol": 3.254, "RPBE": 3.014}], "agreement": {"margin": 0.02, "all methods": {"on_each_member's_sign": {"agree": 3, "disagree": 0}, "on_each_pair's_order": {"agree": 3, "disagree": 0}}, "PBEsol against r²SCAN": {"on_each_member's_sign": {"agree": 3, "disagree": 0}, "on_each_pair's_order": {"agree": 3, "disagree": 0}, "mean_difference": -0.0193, "mean_absolute_difference_as_percent_of_the_mean_size": 0.9, "mean_absolute_difference_in_changes_between_members_as_percent_of_their_mean_size": 1.3}, "RPBE against r²SCAN": {"on_each_member's_sign": {"agree": 3, "disagree": 0}, "on_each_pair's_order": {"agree": 3, "disagree": 0}, "mean_difference": -0.253, "mean_absolute_difference_as_percent_of_the_mean_size": 11.2, "mean_absolute_difference_in_changes_between_members_as_percent_of_their_mean_size": 10.4}}}, {"quantity": "the work of separation, in J/m²", "methods_and_checks": [{"for": ["MoP", "TaN"], "about": "DFT at 0 K in the DFT code, on the lowest form that a search with potentials found, but for any that was set aside. r²SCAN relaxed it, and PBEsol and RPBE are single points, scaled to their own bulk volumes. The boundary has the crystal's own composition. The parted faces keep the boundary's repeat, or a small multiple of it, with no larger reconstruction, and may keep part of the boundary. A larger repeat or a further search may find a weaker cut. Our energies of conducting compounds' boundaries have no lab check, as we found no usable measurement."}, {"for": ["WC"], "about": "DFT at 0 K in the DFT code, on the lowest form that a search with potentials found, but for any that was set aside. r²SCAN relaxed it, and PBEsol and RPBE are single points, scaled to their own bulk volumes. The boundary has the crystal's own composition. The parted faces keep the boundary's repeat, with no larger reconstruction, and may keep part of the boundary. A larger repeat or a further search may find a weaker cut. Our energies of conducting compounds' boundaries have no lab check, as we found no usable measurement."}], "members": [{"member": "MoP", "r²SCAN": 3.74, "PBEsol": 4.2, "RPBE": 3.15}, {"member": "TaN", "note": "Few or none of the search's random starts led straight to this form, so a lower one may well exist.", "r²SCAN": 3.61, "PBEsol": 3.82, "RPBE": 2.62}, {"member": "WC", "r²SCAN": 4.87, "PBEsol": 5.11, "RPBE": 4.09}], "agreement": {"margin": 0.04, "all methods": {"on_each_member's_sign": {"agree": 3, "disagree": 0}, "on_each_pair's_order": {"agree": 3, "disagree": 0}}, "PBEsol against r²SCAN": {"on_each_member's_sign": {"agree": 3, "disagree": 0}, "on_each_pair's_order": {"agree": 3, "disagree": 0}, "mean_difference": 0.303, "mean_absolute_difference_as_percent_of_the_mean_size": 7.4, "mean_absolute_difference_in_changes_between_members_as_percent_of_their_mean_size": 19.8}, "RPBE against r²SCAN": {"on_each_member's_sign": {"agree": 3, "disagree": 0}, "on_each_pair's_order": {"agree": 3, "disagree": 0}, "mean_difference": -0.787, "mean_absolute_difference_as_percent_of_the_mean_size": 19.3, "mean_absolute_difference_in_changes_between_members_as_percent_of_their_mean_size": 31.7}}}, {"quantity": "the excess volume, in Å³/Å²", "methods_and_checks": [{"for": ["MoP", "TaN"], "about": "DFT at 0 K in the DFT code, on the lowest form that a search with potentials found, but for any that was set aside. r²SCAN relaxed it, and PBEsol and RPBE are single points, scaled to their own bulk volumes. The boundary has the crystal's own composition. The parted faces keep the boundary's repeat, or a small multiple of it, with no larger reconstruction, and may keep part of the boundary. A larger repeat or a further search may find a weaker cut. Our energies of conducting compounds' boundaries have no lab check, as we found no usable measurement."}, {"for": ["WC"], "about": "DFT at 0 K in the DFT code, on the lowest form that a search with potentials found, but for any that was set aside. r²SCAN relaxed it, and PBEsol and RPBE are single points, scaled to their own bulk volumes. The boundary has the crystal's own composition. The parted faces keep the boundary's repeat, with no larger reconstruction, and may keep part of the boundary. A larger repeat or a further search may find a weaker cut. Our energies of conducting compounds' boundaries have no lab check, as we found no usable measurement."}], "members": [{"member": "MoP", "r²SCAN": 0.14}, {"member": "TaN", "note": "Few or none of the search's random starts led straight to this form, so a lower one may well exist.", "r²SCAN": 0.27}, {"member": "WC", "r²SCAN": 0.19}]}]}